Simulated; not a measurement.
{"formula": "Sc8NiIn3", "space_group": "P6_3mc", "property": "magnetic ground state among collinear orders", "method": {"name": "r²SCAN", "program": "dft", "known_error": "On metals with no moment on V to Ni or in an f shell in our tests, it told rightly whether a magnet has a net moment or is an antiferromagnet in 4 of 7, gave moments to 7 of 18 that have no magnetic order, and made weak magnets' moments several times too large. Its competing phases and elements may have used any of our builds. Put on one zero, their energies agreed within 0.13 meV per atom in nine of ten, but about one magnetic run in fifty ended in another state."}, "notes": ["The moments are spins alone, and a site's is that within a sphere whose radius is about 0.4 of its atom's shortest bond.", "A label such as Sc1 counts that element's sites, in the structure's order."], "caution": "Some of these results are doubtful; see the notes after them.", "values": {"magnetic_order": "antiferromagnetic", "kind_of_order_is_decided_in_this_method": false, "net_moment_μB_per_formula_unit": 0.0, "site_moments_μB": {"Sc1": [0.21, -0.21], "Sc3": [0.04, -0.04]}, "list_of_orders": [{"order": "the ground state's order (spins opposed in 2/3 of the Sc1–Sc1 pairs at 9.76 Å)", "energy_meV_per_magnetic_atom": -3.9}, {"order": "parallel spins", "energy_meV_per_magnetic_atom": 0}, {"order": "no moments", "energy_meV_per_magnetic_atom": 1.2}]}, "structure": {"cell": {"a": 9.764, "c": 6.412}, "sites": [["Sc", "2a", 0, 0, 0], ["Sc", "2b", "1/3", "2/3", 0.1067], ["Sc", "6c", 0.1784, 0.8216, 0.7702], ["Sc", "6c", 0.4723, 0.5277, 0.4888], ["Ni", "2b", "1/3", "2/3", 0.7156], ["In", "6c", 0.1638, 0.8362, 0.2455]], "relaxed_in": "r²SCAN", "starting_structure": "a guess, made by putting other elements into another crystal's structure, and relaxing or resizing it with learned potentials"}, "ground_state": {"method": "r²SCAN", "program": "dft", "energy_above_hull_meV_per_atom": 0}, "notes_on_the_results": {"notes": ["By their coarse meshes of k-points, the list's energies can be several meV off.", "The magnetic order is undecided, since the lowest states are too close to rank with confidence. One of them has a net moment of 0.4 μB per formula unit, and the values are for another. Spins are parallel out to 9.62 Å, and opposed in 2/3 of the Sc1–Sc1 pairs at 9.76 Å and in 2/3 at 10.28 Å. The spins form alternating (100) layers, 8.5 Å apart. DFT often gives a metal weak moments that the real one lacks, so this one's may not be real.", "This is the lowest state found from seven collinear starts. The list's distances and energies, per magnetic atom, are from rougher runs with fewer k-points, on the structure relaxed from parallel spins. With the full k-points, and relaxed only where that promised a gain, this state lies 3.6 meV per magnetic atom below parallel spins. Relaxing this order promised next to no gain, so its structure is the one to which the parallel start relaxed. The atoms that count as magnetic here are 1/8 of the Sc."]}}